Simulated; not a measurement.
{"material": "P-4m2 InGaSb₂(100) [zincblende (110)] on Imma Zn₂SnO₄(100) [spinel (110)]", "family": "junctions of semiconductors and insulators", "design": {"substrate": "Zn2SnO4", "film": "InGaSb2", "fit": 1}, "method": "One abrupt interface between two stoichiometric slabs in vacuum, at 0 K, with the film strained to the substrate. Indices are on the axes of each space group's standard setting. Each crystal was relaxed beforehand in r²SCAN+rVV10 in VASP. The learned potential PET-MAD ranked its faces and endings, and with D3 chose the arrangement, and but for magnetic metals and some other magnets set the film's thinning and inner displacements and each slab's far face, which DFT holds as they are. r²SCAN+rVV10 in our DFT code (PAW, 480 eV, dipole correction) relaxed up to 6 Å on each side of the interface, and the same atoms of each slab alone, for up to three pairs of endings. The values are those of the pair with the highest work of separation less the cost of its two cuts, which is the potential's less what the bare slabs gain in DFT. Band edges are those of the unstrained bulk crystals in HSE06, plus any spin–orbit shift from r²SCAN in VASP, lined up by the atoms' potentials in each slab's middle, and followed to the interface along any field there.", "check_against_measurements": {"summary": "The valence offsets were compared with published measurements on 103 pairs, whatever face was measured, and the conduction offsets on 40, many of them derived from measured gaps. They were 0.91 and 0.93 eV off (root mean square). Half of the valence offsets were within 0.38 eV, but 19 missed by over 1 eV, and the worst by 3.9 eV. Sorted afterwards, those with a face that is said to be made neutral by a partly filled plane, or with a warning of a field, did no better than predicting no change, and those with a gap of over 6 eV were about 1.2 eV off. The work and the dipole are unchecked. About a fifth of the library was added after this comparison: most of its magnets, ordered alloys and semimetals, every crystal of over 24 atoms, and those with Pr, Nd or a noble gas.", "properties": {"valence offset": {"bar": "missed, with a mean error in a change of 0.92 eV, against a bar of 0.35 and 1.76 for predicting no change", "least_change_taken_as_resolved": "0.95 eV"}, "conduction offset": {"bar": "missed, with a mean error in a change of 0.70 eV, against a bar of 0.35 and 1.42 for predicting no change", "least_change_taken_as_resolved": "0.95 eV"}}}, "known_limit": "Our DFT code often warns that a k-mesh, which is shifted off Γ, lacks the crystal's symmetry. For 107 bulk crystals with that warning, the HSE06 gaps were within 0.1 eV of VASP's. Its effect on the slabs is untested.", "warnings": ["Under this face, InGaSb₂'s ordered cell has planes with unlike shares of In and Ga, where a random alloy's are alike. So its bare levels and the values belong to this ordering and ending, and needn't be the alloy's.", "Zn₂SnO₄ is a small ordered cell, which stands for a crystal whose mixed atoms are usually disordered. Its gap and band edges may differ from a random one's by a few tenths of an eV.", "InGaSb₂ is a small ordered cell, which stands for a crystal whose mixed atoms are usually disordered. Its gap and band edges may differ from a random one's by a few tenths of an eV.", "Nothing tests how far the two crystals would react in time, or whether this interface could be grown. Other faces, endings or oxygen contents can give very different values."], "caution": "Some of these results are doubtful; see the notes after them.", "substrate": {"formula": "Zn2SnO4", "space_group": "Imma", "lattice_lengths_A": [5.984, 6.236, 8.66], "face": "(100)", "cells_in_the_ending": 1, "outer_planes_before_relaxing": "ZnSnO₂, Zn₂O₄ at 1.5 Å, Zn₂Sn₂O₄ at 3.0 Å (the cut goes through a plane of Zn₂Sn₂O₄, and leaves it partly filled, with ZnSnO₂)", "on_the_relaxed_bare_face": "each element's outermost atom lies at a depth of 0.0 Å for O, 0.7 Å for Sn and 0.9 Å for Zn", "hse06_gap_eV": 2.82, "r2scan_rvv10_gap_without_spin_orbit_coupling_eV": 1.53, "spin_orbit_coupling_included": true, "bare_ionisation_energy_eV": 7.66, "bare_electron_affinity_eV": 4.84}, "film": {"formula": "InGaSb2", "space_group": "P-4m2", "lattice_lengths_A": [4.445, 4.445, 6.388], "face": "(100)", "cells_in_the_ending": 1, "outer_planes_before_relaxing": "InSb, GaSb at 2.2 Å", "on_the_relaxed_bare_face": "each element's outermost atom lies at a depth of 0.0 Å for Sb, 0.8 Å for In and 2.4 Å for Ga", "note": "The lattice lengths are the unstrained crystal's, and the bare levels the strained film's.", "hse06_gap_eV": 0.11, "r2scan_rvv10_gap_without_spin_orbit_coupling_eV": 0.06, "spin_orbit_coupling_included": true, "bare_ionisation_energy_eV": 4.35, "bare_electron_affinity_eV": 4.24}, "fit": "2 cells of InGaSb₂(100) on 1 of Zn₂SnO₄(100), with [001] along [010], in 54.0 Å² and 152 atoms; the film is strained by −2.4% and −2.6% in the plane and +1.8% along its normal", "values": {"valence_offset_eV": 2.4, "conduction_offset_eV": -0.31, "work_of_separation_J_per_m2": 1.22, "shortest_distance_across_A": 2.11, "interface_dipole_eV": -0.91, "alignment": "straddling (type I), with the lower conduction edge in InGaSb₂ and the higher valence edge in InGaSb₂"}, "standard_errors": {"work_of_separation_J_per_m2": 0.09, "valence_offset_eV": 0.26, "conduction_offset_eV": 0.26, "interface_dipole_eV": 0.4, "shortest_distance_across_A": 0.12}, "definitions": {"valence_offset_eV": "The film's valence edge less the substrate's.", "conduction_offset_eV": "The film's conduction edge less the substrate's.", "work_of_separation_J_per_m2": "The energy to part the interface into two relaxed slabs, with the film still strained.", "shortest_distance_across_A": "The shortest distance between an atom of the substrate and one of the film.", "interface_dipole_eV": "How far joining raises the film's levels against the substrate's, from where a common vacuum level puts them.", "standard_errors": "Rough allowances for tied endings, a field in a slab, charge in r²SCAN's bands or a semimetal's gap on the k-mesh. They aren't statistical, and leave out the method's own error."}, "search": ["the learned potential PET-MAD, with D3's dispersion, relaxed 48 placings of 4 pairs of endings, and has a work of separation of 1.17 J/m² for this one", "Zn₂SnO₄ ends, before relaxing and in one cell of its face, in ZnSnO₂, Zn₂O₄ at 1.5 Å, Zn₂Sn₂O₄ at 3.0 Å (the cut goes through a plane of Zn₂Sn₂O₄, and leaves it partly filled, with ZnSnO₂)", "InGaSb₂ ends, before relaxing and in one cell of its face, in InSb, GaSb at 2.2 Å", "Zn₂SnO₄'s indices are on its ordered cell's axes, and its (100) is the (110) face of its parent spinel", "InGaSb₂'s indices are on its ordered cell's axes, and its (100) is the (110) face of its parent zincblende"], "other_endings": ["in the same DFT with InGaSb₂ ending in GaSb, InSb at 2.2 Å, which ranks 0.00 J/m² behind: valence offset +2.79 eV, conduction offset +0.08 eV, dipole −0.36 eV and work of separation 1.22 J/m², with a bare ionisation energy of 4.51 eV for InGaSb₂ and Ga–O nearest across (its joined cell's furthest atom, of O, moved 0.65 Å; less sure, for charge in r²SCAN's own bands and the start of a reaction or of mixing)", "in the same DFT with Zn₂SnO₄ ending in ZnO₂, Zn₂Sn₂O₄ at 1.5 Å, Zn₂O₄ at 3.0 Å (the cut goes through a plane of Zn₂O₄, and leaves it partly filled, with ZnO₂), which ranks 0.05 J/m² behind: valence offset +2.92 eV, conduction offset +0.22 eV, dipole −0.10 eV and work of separation 1.04 J/m², with a bare ionisation energy of 7.38 eV for Zn₂SnO₄ and In–O nearest across (its joined cell's furthest atom, of In, moved 0.68 Å; less sure, for charge in r²SCAN's own bands)", "another pair of endings ties with the first, in this ranking or in the potential's alone, so its values could have come first"], "bonding": "shortest distance across 2.11 Å (In–O, the film's atom first); contacts within 1.17 times their covalent radii and 0.7 Å of both atoms' shortest: In–O 3.7 per nm² at 2.11–2.21 Å, Sb–Zn 1.9 per nm² at 2.56 Å, Sb–Sn 1.9 per nm² at 3.09 Å", "structure": {"cell_A": [[6.236, 0.0, 0.0], [0.0, 8.66, 0.0], [0.0, 0.0, 60.48]], "symbols": "Zn Sn O O O O Zn Zn O O Zn Zn Sn Sn O O O O O O Zn Zn O O Zn Zn Sn Sn O O O O O O Zn Zn O O Zn Zn Sn Sn O O O O O O Zn Zn O O Zn Zn Sn Sn O O O O O O Zn Zn O O Zn Zn Sn Sn O O O O O O Zn Zn O O Zn Zn Sn Sn O O O O O O Zn Zn O O Zn Zn Sn Sn O O O O O O Zn Zn O O Zn Sn O O Ga Sb In Sb Ga Sb In Sb Ga Sb In Sb Ga Sb In Sb Ga Sb In Sb Ga Sb In Sb Ga Sb In Sb Ga Sb In Sb Ga Sb In Sb Ga Sb In Sb", "substrate_atoms": 112, "positions_from_the_learned_potential_A": [[0.74, 5.5, 7.68], [0.14, 8.66, 7.52], [0.67, 1.8, 7.08], [6.04, 6.8, 6.89], [1.66, 8.51, 8.78], [4.75, 8.6, 8.68], [1.65, 1.9, 8.76], [4.63, 6.72, 8.97], [1.52, 4.31, 8.8], [4.72, 4.63, 8.87], [4.68, 1.18, 10.18], [1.56, 7.45, 10.34], [3.13, 4.35, 10.17], [6.2, 4.28, 10.29], [3.19, 6.37, 10.32], [3.03, 2.31, 10.11], [6.18, 6.35, 10.32], [0.12, 2.26, 10.23], [4.64, 4.3, 11.66], [1.58, 4.3, 11.62], [4.68, 6.45, 11.79], [1.57, 2.18, 11.75], [4.67, 8.65, 11.85], [1.56, 0.05, 11.88], [1.56, 5.55, 13.25], [4.68, 3.11, 13.25], [0.0, 0.0, 13.25], [3.12, 0.0, 13.25], [0.11, 2.04, 13.25], [6.13, 6.62, 13.25], [3.01, 2.04, 13.25], [3.22, 6.62, 13.25], [1.56, 0.01, 14.65], [4.68, 8.65, 14.65], [1.56, 2.16, 14.74], [4.68, 6.49, 14.74], [1.56, 4.32, 14.84], [4.68, 4.34, 14.84], [4.68, 1.22, 16.24], [1.56, 7.44, 16.24], [3.12, 4.33, 16.24], [0.0, 4.33, 16.24], [3.22, 6.37, 16.24], [3.01, 2.29, 16.24], [6.13, 6.37, 16.24], [0.11, 2.29, 16.24], [4.68, 4.34, 17.64], [1.56, 4.32, 17.64], [4.68, 6.49, 17.74], [1.56, 2.16, 17.74], [4.68, 8.65, 17.83], [1.56, 0.01, 17.83], [1.56, 5.55, 19.23], [4.68, 3.11, 19.23], [0.0, 0.0, 19.23], [3.12, 0.0, 19.23], [0.11, 2.04, 19.23], [6.13, 6.62, 19.23], [3.01, 2.04, 19.23], [3.22, 6.62, 19.23], [1.56, 0.01, 20.63], [4.68, 8.65, 20.63], [1.56, 2.16, 20.73], [4.68, 6.49, 20.73], [1.56, 4.32, 20.83], [4.68, 4.34, 20.83], [4.68, 1.22, 22.22], [1.56, 7.44, 22.22], [3.12, 4.33, 22.22], [0.0, 4.33, 22.22], [3.22, 6.37, 22.22], [3.01, 2.29, 22.22], [6.13, 6.37, 22.22], [0.11, 2.29, 22.22], [4.68, 4.34, 23.62], [1.56, 4.32, 23.62], [4.68, 6.49, 23.72], [1.56, 2.16, 23.72], [4.68, 8.65, 23.82], [1.56, 0.01, 23.82], [1.56, 5.55, 25.22], [4.68, 3.11, 25.22], [0.0, 0.0, 25.22], [3.12, 0.0, 25.22], [0.11, 2.04, 25.22], [6.13, 6.62, 25.22], [3.01, 2.04, 25.22], [3.22, 6.62, 25.22], [1.55, 0.03, 26.64], [4.68, 8.61, 26.59], [1.56, 2.2, 26.67], [4.69, 6.47, 26.68], [1.54, 4.33, 26.8], [4.7, 4.37, 26.85], [4.71, 1.21, 28.11], [1.56, 7.57, 28.37], [3.09, 4.35, 28.2], [0.03, 4.35, 28.26], [3.17, 6.39, 28.19], [3.09, 2.3, 28.14], [6.18, 6.39, 28.31], [0.08, 2.3, 28.21], [4.63, 4.49, 29.62], [1.57, 4.1, 29.59], [4.6, 6.66, 29.56], [1.59, 2.03, 29.52], [4.88, 8.62, 29.59], [1.86, 0.17, 29.89], [4.42, 3.56, 31.28], [3.55, 0.2, 31.0], [3.08, 2.17, 31.43], [3.36, 6.88, 31.37], [4.37, 0.01, 52.7], [3.17, 6.51, 53.59], [1.8, 6.51, 51.1], [0.04, 0.02, 50.92], [4.82, 0.02, 48.72], [3.33, 6.51, 48.72], [1.71, 6.51, 46.46], [6.22, 0.02, 46.46], [4.82, 0.02, 44.19], [3.33, 6.51, 44.19], [1.71, 6.51, 41.93], [6.22, 0.02, 41.93], [4.82, 0.02, 39.67], [3.33, 6.51, 39.67], [1.75, 6.52, 37.37], [0.0, 0.0, 37.43], [4.9, 8.61, 35.14], [3.26, 6.53, 35.04], [1.69, 6.57, 32.59], [6.07, 0.07, 32.78], [4.37, 4.34, 52.7], [3.17, 2.18, 53.59], [1.8, 2.18, 51.1], [0.04, 4.35, 50.92], [4.82, 4.35, 48.72], [3.33, 2.18, 48.72], [1.71, 2.18, 46.46], [6.22, 4.35, 46.46], [4.82, 4.35, 44.19], [3.33, 2.18, 44.19], [1.71, 2.18, 41.93], [6.22, 4.35, 41.93], [4.82, 4.35, 39.67], [3.33, 2.18, 39.67], [1.71, 2.19, 37.39], [0.0, 4.37, 37.44], [4.83, 4.42, 35.19], [3.43, 2.16, 35.2], [1.63, 2.19, 33.08], [6.2, 4.37, 32.93]], "relaxed_positions_A": [[0.74, 5.5, 7.68], [0.14, 8.66, 7.52], [0.67, 1.8, 7.08], [6.04, 6.8, 6.89], [1.66, 8.51, 8.78], [4.75, 8.6, 8.68], [1.65, 1.9, 8.76], [4.63, 6.72, 8.97], [1.52, 4.31, 8.8], [4.72, 4.63, 8.87], [4.68, 1.18, 10.18], [1.56, 7.45, 10.34], [3.13, 4.35, 10.17], [6.2, 4.28, 10.29], [3.19, 6.37, 10.32], [3.03, 2.31, 10.11], [6.18, 6.35, 10.32], [0.12, 2.26, 10.23], [4.64, 4.3, 11.66], [1.58, 4.3, 11.62], [4.68, 6.45, 11.79], [1.57, 2.18, 11.75], [4.67, 8.65, 11.85], [1.56, 0.05, 11.88], [1.56, 5.55, 13.25], [4.68, 3.11, 13.25], [0.0, 0.0, 13.25], [3.12, 0.0, 13.25], [0.11, 2.04, 13.25], [6.13, 6.62, 13.25], [3.01, 2.04, 13.25], [3.22, 6.62, 13.25], [1.56, 0.01, 14.65], [4.68, 8.65, 14.65], [1.56, 2.16, 14.74], [4.68, 6.49, 14.74], [1.56, 4.32, 14.84], [4.68, 4.34, 14.84], [4.68, 1.22, 16.24], [1.56, 7.44, 16.24], [3.12, 4.33, 16.24], [0.0, 4.33, 16.24], [3.22, 6.37, 16.24], [3.01, 2.29, 16.24], [6.13, 6.37, 16.24], [0.11, 2.29, 16.24], [4.68, 4.34, 17.64], [1.56, 4.32, 17.64], [4.68, 6.49, 17.74], [1.56, 2.16, 17.74], [4.68, 8.65, 17.83], [1.56, 0.01, 17.83], [1.56, 5.55, 19.23], [4.68, 3.11, 19.23], [0.0, 0.0, 19.23], [3.12, 0.0, 19.23], [0.11, 2.04, 19.23], [6.13, 6.62, 19.23], [3.01, 2.04, 19.23], [3.22, 6.62, 19.23], [1.56, 0.01, 20.63], [4.68, 8.65, 20.63], [1.56, 2.16, 20.73], [4.68, 6.49, 20.73], [1.56, 4.32, 20.83], [4.68, 4.34, 20.83], [4.68, 1.22, 22.22], [1.56, 7.44, 22.22], [3.12, 4.33, 22.22], [0.0, 4.33, 22.22], [3.22, 6.37, 22.22], [3.01, 2.29, 22.22], [6.13, 6.37, 22.22], [0.11, 2.29, 22.22], [4.68, 4.34, 23.62], [1.56, 4.32, 23.62], [4.68, 6.49, 23.72], [1.56, 2.16, 23.72], [4.68, 8.65, 23.82], [1.56, 0.01, 23.82], [1.56, 5.55, 25.22], [4.68, 3.11, 25.22], [0.0, 0.0, 25.22], [3.12, 0.0, 25.22], [0.11, 2.04, 25.22], [6.13, 6.62, 25.22], [3.01, 2.04, 25.22], [3.22, 6.62, 25.22], [1.55, 0.03, 26.63], [4.68, 8.61, 26.58], [1.56, 2.2, 26.68], [4.69, 6.47, 26.69], [1.54, 4.33, 26.79], [4.7, 4.37, 26.84], [4.71, 1.21, 28.11], [1.57, 7.57, 28.36], [3.09, 4.35, 28.19], [0.03, 4.35, 28.26], [3.18, 6.38, 28.19], [3.09, 2.31, 28.14], [6.18, 6.38, 28.31], [0.09, 2.3, 28.21], [4.63, 4.48, 29.61], [1.58, 4.11, 29.59], [4.61, 6.66, 29.56], [1.6, 2.03, 29.53], [4.87, 8.63, 29.59], [1.86, 0.16, 29.89], [4.38, 3.56, 31.27], [3.55, 0.2, 31.01], [3.06, 2.17, 31.41], [3.39, 6.87, 31.37], [4.36, 0.02, 52.72], [3.16, 6.52, 53.6], [1.79, 6.52, 51.11], [0.03, 0.02, 50.93], [4.81, 0.03, 48.73], [3.32, 6.52, 48.73], [1.7, 6.52, 46.47], [6.22, 0.03, 46.47], [4.81, 0.03, 44.2], [3.32, 6.52, 44.2], [1.7, 6.52, 41.94], [6.22, 0.03, 41.94], [4.81, 0.03, 39.68], [3.32, 6.52, 39.68], [1.74, 6.52, 37.38], [-0.01, 0.01, 37.43], [4.88, 8.61, 35.15], [3.23, 6.54, 35.03], [1.7, 6.54, 32.58], [6.08, 0.04, 32.78], [4.36, 4.35, 52.72], [3.16, 2.19, 53.6], [1.79, 2.19, 51.11], [0.03, 4.35, 50.93], [4.81, 4.36, 48.73], [3.32, 2.19, 48.73], [1.7, 2.19, 46.47], [6.22, 4.36, 46.47], [4.81, 4.36, 44.2], [3.32, 2.19, 44.2], [1.7, 2.19, 41.94], [6.22, 4.36, 41.94], [4.81, 4.36, 39.68], [3.32, 2.19, 39.68], [1.7, 2.19, 37.4], [-0.01, 4.38, 37.43], [4.82, 4.43, 35.19], [3.42, 2.17, 35.19], [1.61, 2.19, 33.08], [6.19, 4.37, 32.9]], "largest_force_eV_per_A": 0.042}, "notes_on_the_results": {"warnings": ["Zn₂SnO₄'s bare levels, and so the dipole, are those of its partly filled plane, and may be far from a real surface's. So may the line-up, where the crystals hardly bond.", "r²SCAN inverts InGaSb₂'s bands, at least with spin–orbit coupling, so its shifts are those of its p and s levels at Γ, which were told apart once beforehand. Its edges are less sure for that."]}, "run_times": ["structure search with the learned potential PET-MAD and D3 (152 atoms): 522 s on 16 vCPUs (AMD EPYC).", "r²SCAN+rVV10 potentials and edges of a bulk crystal in our DFT code, 2 runs (4 to 14 atoms): 4 to 10 s each on 16 vCPUs (AMD EPYC).", "HSE06 band edges of a bulk crystal in our DFT code, 2 runs (4 to 14 atoms): 6 to 15 s each on 16 vCPUs (AMD EPYC).", "r²SCAN+rVV10 relaxation of a slab in our DFT code, 7 runs (40 to 152 atoms): 38 to 1,333 s each on 16 vCPUs (AMD EPYC, Intel Xeon).", "r²SCAN+rVV10 single point of a slab in our DFT code, 7 runs (40 to 152 atoms): 28 to 262 s each on 16 vCPUs (AMD EPYC, Intel Xeon)."]}